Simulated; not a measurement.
{"series": "Ordered monolayers: R = 11-hydroxyundecyl; R–SH → RS* + ½ H₂", "what_changes": "the face", "about": "These values are gathered from the members' own records, and the series may have further members that aren't given here. A pair of members is compared in the methods that have both. The methods disagree on it if two put it in opposite orders, each by more than any stated margin, and it's otherwise too close to tell if one is within that margin. Signs are counted likewise. A percentage is null where the mean size is within the margin. Agreement between methods doesn't show that they're right.", "quantities": [{"quantity": "the energy of the equation, per molecule, in eV", "members": [{"member": "bare Ag(111)", "note": "At 4.63 molecules per nm².", "rev-vdW-DF2": -1.66, "r²SCAN+rVV10": -1.83, "optB88-vdW": -2.07, "BEEF-vdW": -1.05}, {"member": "bare Al(111)", "note": "At 4.84 molecules per nm². This slab is thin: in single points with six more planes, three layers bound 0.05 to 0.14 eV (3 to 4%) more weakly, and their changes of work function were up to 0.1 eV (8%) more negative.", "rev-vdW-DF2": -2.09, "r²SCAN+rVV10": -2.02, "optB88-vdW": -2.52, "BEEF-vdW": -1.61}, {"member": "bare Au(111)", "note": "At 4.58 molecules per nm².", "rev-vdW-DF2": -1.51, "r²SCAN+rVV10": -1.59, "optB88-vdW": -1.87, "BEEF-vdW": -0.77}, {"member": "bare Co(0001)", "note": "At 4.76 molecules per nm².", "rev-vdW-DF2": -2.63, "r²SCAN+rVV10": -2.64, "optB88-vdW": -2.97, "BEEF-vdW": -1.89}, {"member": "bare Cu(100)", "note": "At 4.51 molecules per nm².", "rev-vdW-DF2": -2.37, "r²SCAN+rVV10": -2.65, "optB88-vdW": -2.7, "BEEF-vdW": -1.83}, {"member": "bare Cu(111)", "note": "At 4.55 molecules per nm².", "rev-vdW-DF2": -2.07, "r²SCAN+rVV10": -2.28, "optB88-vdW": -2.45, "BEEF-vdW": -1.48}, {"member": "bare Ir(111)", "note": "At 4.49 molecules per nm². ", "rev-vdW-DF2": -2.7, "r²SCAN+rVV10": -2.87, "optB88-vdW": -3.01, "BEEF-vdW": -2.1}, {"member": "bare Mo(110)", "note": "At 4.77 molecules per nm².", "rev-vdW-DF2": -3.37, "r²SCAN+rVV10": -3.56, "optB88-vdW": -3.7, "BEEF-vdW": -2.88}, {"member": "bare Ni(111)", "note": "At 4.81 molecules per nm².", "rev-vdW-DF2": -2.59, "r²SCAN+rVV10": -2.75, "optB88-vdW": -2.93, "BEEF-vdW": -1.9}, {"member": "bare NiAl(110)", "note": "At 4.33 molecules per nm².", "rev-vdW-DF2": -2.1, "r²SCAN+rVV10": -2.18, "optB88-vdW": -2.47, "BEEF-vdW": -1.48}, {"member": "bare Pt(111)", "note": "At 5.00 molecules per nm².", "rev-vdW-DF2": -2.35, "r²SCAN+rVV10": -2.53, "optB88-vdW": -2.66, "BEEF-vdW": -1.62}, {"member": "bare Rh(111)", "note": "At 4.60 molecules per nm².", "rev-vdW-DF2": -2.9, "r²SCAN+rVV10": -3.15, "optB88-vdW": -3.2, "BEEF-vdW": -2.16}, {"member": "bare Ru(0001)", "note": "At 4.54 molecules per nm².", "rev-vdW-DF2": -3.18, "r²SCAN+rVV10": -3.4, "optB88-vdW": -3.46, "BEEF-vdW": -2.42}, {"member": "bare RuAl(110)", "note": "At 5.32 molecules per nm².", "rev-vdW-DF2": -3.04, "r²SCAN+rVV10": -3.12, "optB88-vdW": -3.35, "BEEF-vdW": -2.44}, {"member": "bare Ta(110)", "note": "At 4.35 molecules per nm². ", "rev-vdW-DF2": -3.66, "r²SCAN+rVV10": -3.94, "optB88-vdW": -3.94, "BEEF-vdW": -3.29}, {"member": "bare TiN(100)", "note": "At 4.48 molecules per nm².", "rev-vdW-DF2": -2.15, "r²SCAN+rVV10": -2.33, "optB88-vdW": -2.63, "BEEF-vdW": -1.64}, {"member": "bare W(110)", "note": "At 4.72 molecules per nm².", "rev-vdW-DF2": -3.32, "r²SCAN+rVV10": -3.51, "optB88-vdW": -3.61, "BEEF-vdW": -2.85}], "agreement": {"margin": 0.1, "r²SCAN+rVV10 against rev-vdW-DF2": {"on_each_member's_sign": {"agree": 17, "disagree": 0}, "on_each_pair's_order": {"agree": 123, "disagree": 0, "too_close_to_tell": 13}, "mean_difference": -0.156, "mean_absolute_difference_as_percent_of_the_mean_size": 6.4, "mean_absolute_difference_in_changes_between_members_as_percent_of_their_mean_size": 14.4}, "optB88-vdW against rev-vdW-DF2": {"on_each_member's_sign": {"agree": 17, "disagree": 0}, "on_each_pair's_order": {"agree": 123, "disagree": 0, "too_close_to_tell": 13}, "mean_difference": -0.344, "mean_absolute_difference_as_percent_of_the_mean_size": 13.4, "mean_absolute_difference_in_changes_between_members_as_percent_of_their_mean_size": 8.6}, "BEEF-vdW against rev-vdW-DF2": {"on_each_member's_sign": {"agree": 17, "disagree": 0}, "on_each_pair's_order": {"agree": 120, "disagree": 0, "too_close_to_tell": 16}, "mean_difference": 0.605, "mean_absolute_difference_as_percent_of_the_mean_size": 23.5, "mean_absolute_difference_in_changes_between_members_as_percent_of_their_mean_size": 18.8}}}, {"quantity": "the change of work function, in eV"}]}